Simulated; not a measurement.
{"formula": "Ti3IrAl2N", "space_group": "Fd-3m", "property": "Bader charges", "method": {"name": "r²SCAN, with Bader's analysis of the density", "program": "our DFT code", "known_error": "In our tests on over 100 crystals, our DFT code's and VASP's mean charges of an element differed by 0.01 e in the median, and by about 0.3 e at most, in perchlorates, where our DFT code's match a calculation with all the electrons."}, "notes": ["A Bader charge is not an oxidation state: in a salt it's usually smaller, and in an alloy it also counts how the atoms share the space.", "Our own script averages the atoms' charges, and gives any maximum of the density on a bond between two like atoms of a non-metal or metalloid to those atoms.", "Electrons between the atoms, as in an electride, count as an atom's unless the density has a maximum there.", "The values leave out spin–orbit coupling."], "values": {"mean_charges_e": {"Ti": 1.35, "Ir": -4.4, "Al": 1.13, "N": -1.91}, "mean_basin_volumes_Å3": {"Ti": 10.5, "Ir": 32.3, "Al": 9.2, "N": 12.1}}, "structure": {"origin_choice": 2, "cell": {"a": 11.477}, "sites": [["Ti", "48f", 0.4405, 0.125, 0.125], ["Ir", "16c", 0, 0, 0], ["Al", "32e", 0.2098, 0.2098, 0.2098], ["N", "16d", 0.5, 0.5, 0.5]], "relaxed_in": "r²SCAN", "starting_structure": "a guess, made by putting other elements into another crystal's structure, and relaxing or resizing it with learned potentials"}, "ground_state": {"method": "r²SCAN", "program": "our DFT code", "energy_above_hull_meV_per_atom": 0, "magnetic_order": "none"}, "run_times": {"this_property": ["Our DFT code, r²SCAN single point with Bader charges (28 atoms, 6×6×6 k-mesh): 67 s on 4 vCPUs (AMD EPYC)."]}}